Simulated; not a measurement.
{"series": "Adsorption of the compounds MF3 on fluorinated bixbyite Y₂O₃(111), with 3.1 bridging F per nm²", "what_changes": "the central atom M", "about": "These values are gathered from the members' own records, and the series may have further members that aren't given here. A pair of members is compared in the methods that have both. The methods disagree on it if two put it in opposite orders, each by more than any stated margin, and it's otherwise too close to tell if one is within that margin. Signs are counted likewise. A percentage is null where the mean size is within the margin. Agreement between methods doesn't show that they're right.", "quantities": [{"quantity": "adsorption energy, in eV", "methods_and_checks": ["Plane-wave PAW DFT, with one adsorbate in a periodic slab's cell. A learned potential proposed the poses, r²SCAN+rVV10 relaxed the best, and the other functionals took its lowest structure, which they relaxed again on metals and left as it was elsewhere, so another form may be lower in them. Each value is for the lowest structure found in which the adsorbate stays whole, counted from the clean slab and the free adsorbate, and is negative for binding. A member that reacted in every start, or in effect in its lowest structure, is missing. Reactions weren't searched for and no barrier was calculated, so a member with no remark on a lower product may be only metastable too. Members can also differ in their cell, as each one's coverage shows, and unlike surfaces in their slab's thickness and in how fully they're ended."], "members": [{"member": "BF3", "note": "0.5 per nm²; B bonded to the surface's O at 1.42 Å; its class is unchecked against measurements", "r²SCAN+rVV10": -2.86, "rev-vdW-DF2": -2.47, "RPBE-D3": -2.02, "HSE06-D3": -2.77, "ωB97M-V": -2.85}, {"member": "NF3", "note": "0.5 per nm²; F bonded to the surface's Y at 2.83 Å; the search also met a lower product of a reaction, at -7.04 eV in r²SCAN+rVV10; its class is unchecked against measurements", "r²SCAN+rVV10": -0.47, "rev-vdW-DF2": -0.33, "RPBE-D3": -0.19, "HSE06-D3": -0.34, "ωB97M-V": -0.44}, {"member": "ClF3", "note": "0.5 per nm²; F bonded to the surface's Y at 2.37 Å; the search also met a lower product of a reaction, at -4.49 eV in r²SCAN+rVV10; its class is unchecked against measurements", "r²SCAN+rVV10": -2.21, "rev-vdW-DF2": -2.06, "RPBE-D3": -1.65, "HSE06-D3": -1.82, "ωB97M-V": -1.64}], "agreement": {"margin": 0.05, "all methods": {"on_each_member's_sign": {"agree": 3, "disagree": 0}, "on_each_pair's_order": {"agree": 3, "disagree": 0}}, "rev-vdW-DF2 against r²SCAN+rVV10": {"on_each_member's_sign": {"agree": 3, "disagree": 0}, "on_each_pair's_order": {"agree": 3, "disagree": 0}, "mean_difference": 0.227, "mean_absolute_difference_as_percent_of_the_mean_size": 12.3, "mean_absolute_difference_in_changes_between_members_as_percent_of_their_mean_size": 10.5}, "RPBE-D3 against r²SCAN+rVV10": {"on_each_member's_sign": {"agree": 3, "disagree": 0}, "on_each_pair's_order": {"agree": 3, "disagree": 0}, "mean_difference": 0.56, "mean_absolute_difference_as_percent_of_the_mean_size": 30.3, "mean_absolute_difference_in_changes_between_members_as_percent_of_their_mean_size": 23.4}, "HSE06-D3 against r²SCAN+rVV10": {"on_each_member's_sign": {"agree": 3, "disagree": 0}, "on_each_pair's_order": {"agree": 3, "disagree": 0}, "mean_difference": 0.203, "mean_absolute_difference_as_percent_of_the_mean_size": 11.0, "mean_absolute_difference_in_changes_between_members_as_percent_of_their_mean_size": 12.6}, "ωB97M-V against r²SCAN+rVV10": {"on_each_member's_sign": {"agree": 3, "disagree": 0}, "on_each_pair's_order": {"agree": 3, "disagree": 0}, "mean_difference": 0.203, "mean_absolute_difference_as_percent_of_the_mean_size": 11.0, "mean_absolute_difference_in_changes_between_members_as_percent_of_their_mean_size": 23.4}}}]}